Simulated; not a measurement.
{"property": "how strain changes a point defect's energies", "host": "silicon", "formula": "Si", "defect": "N on a site of Si paired with an interstitial Ni", "symbol": "N_Si–Ni_i", "method": "Plane-wave PAW DFT, in a supercell of 256 sites with one k-point away from Γ, Gaussian smearing of 0.01 eV and no symmetry, at 0 K and without vibrations, dispersion or spin–orbit coupling. Each charge starts from its own lowest site, structure and spin, which a search of many sites, rebonded shapes and random moves had found in r²SCAN and HSE06, without strain and with an older build. HSE06 relaxed the atoms to 0.005 eV/Å without strain, and to 0.01 at each strain of the series. DD-r²SCAN and r²SCAN each moved the atoms again, without strain. Each method has its own lattice and elastic constants, and its cutoff's middle is 510 eV in HSE06, 570 eV in DD-r²SCAN and 570 eV in r²SCAN. DD-r²SCAN is a dielectric-dependent global hybrid on r²SCAN, whose 8.5% of exact exchange is the inverse of r²SCAN's optical permittivity. G₀W₀ gives only the slope of the host's gap, on r²SCAN's orbitals and lattice and among 6×6×6 k-points, and warned that its gap or screening isn't converged. Each relaxed cell was searched for lower electronic states. A strained one starts from the unstrained structure and magnetic order, so another form may come lower under strain. Dipoles come from the stress less the perfect supercell's, averaged over the defect's own symmetry. Charged formation energies have Kumagai and Oba's correction, with r²SCAN's static permittivity and its slope in the strain. Their dipoles take the band edge's own slope, in place of the program's estimated offset.", "known_error": "Against measurements, and as a share of their mean size, HSE06 missed the volumes of 12 dopants in Si, Ge, GaAs and diamond by 20% on average, the pressure shifts of 16 levels in Si, Ge, GaAs and InP by 19%, and the traceless dipoles of 6 defects in Si and diamond by 26%, with every clear sign right. Most of those levels' shifts are largely the band's own. No other host was checked, and so no oxide or nitride.", "definitions": "Strain and stress are positive in tension. The conventional cell's a lies along x and its b in the plane of x and y, and tensors are listed as xx, yy, zz, yz, xz and xy. The elastic dipole is minus the formation energy's slope in the strain, with the atoms' chemical potentials fixed. The relaxation volume is that energy's slope in the pressure, where 1 Å³ is 6.24 meV/GPa. It's the crystal's change of volume at a fixed number of sites. An atom's listed neighbours are only its nearest, and may leave out bonds that are over about a tenth longer. A charged defect's values depend on where its electrons go, and have the Fermi level tied to the valence band's top unless they name the conduction band. Where a strain splits either edge, dipoles and slopes take its mean, while the series takes the highest valence state and the lowest conduction one. Under biaxial strain the crystal is a film on the named plane with a free face, and under uniaxial stress a bar along the named direction with free sides, both by linear elasticity. Slopes are for the printed orientation under each equivalent plane or direction. The series takes at each sign the one that lowers the energy most, as if the defect could turn.", "notes": ["By the search it can also take the charge -1 and 0, at which it wasn't strained."], "host_crystal": {"space_group": "Fd-3m", "a_b_c_Å": {"HSE06": [5.439, 5.439, 5.439], "DD-r²SCAN": [5.438, 5.438, 5.438], "r²SCAN": [5.444, 5.444, 5.444]}, "volume_per_atom_Å3": {"HSE06": 20.11, "DD-r²SCAN": 20.1, "r²SCAN": 20.17}, "bulk_modulus_GPa": {"HSE06": 98, "DD-r²SCAN": 99, "r²SCAN": 97}, "elastic_constants_in_HSE06_GPa": {"C11": 169, "C12": 63, "C44": 81}, "band_gap_eV": {"HSE06": 1.14, "DD-r²SCAN": 1.13, "r²SCAN": 0.77}, "gap_under_pressure_meV_per_GPa": {"HSE06": -17.8, "DD-r²SCAN": -17.0, "r²SCAN": -17.7, "G₀W₀": -15.4}, "dipole_to_add_per_unit_charge_for_the_conduction_band_in_HSE06_eV": [-1.7, -1.7, -1.7, 0.0, 0.0, 0.0]}, "states": [{"charge": 1, "net_spin_μB": 0, "structure_in_HSE06": {"point_group_within_0.04_Å": "1", "in_words": "One Ni lies between the sites, with 1 N at 1.90 Å, 1 Si at 2.16 Å and 3 Si at 2.41 to 2.50 Å. One N has 3 Si at 1.88 to 1.92 Å and 1 Ni at 1.90 Å, and lies 0.55 Å from a site of Si, which in the perfect crystal has 4 neighbours at a mean 2.35 Å. The host's other largest moves are Si by 0.36 Å, Si by 0.33 Å and Si by 0.33 Å.", "nearest_atoms_Å": ["N -0.08 -0.69 0.65", "Ni 0.08 0.69 -0.65", "Si -1.47 -1.59 1.55", "Si 0.84 0.69 1.64", "Si 0.84 -1.65 -0.72", "Si -1.97 1.12 -1.16", "Si -0.37 2.38 -2.43"]}, "Bader_charges_and_volumes_in_HSE06": "Ni -0.09 e and 14.5 Å³; N -2.11 e and 15.8 Å³", "elastic_dipole_eV": {"HSE06": [-6.0, -8.3, -8.0, -3.6, 5.1, -5.2], "DD-r²SCAN": [-6.4, -8.6, -7.8, -3.3, 4.6, -5.1], "r²SCAN": [-6.5, -8.2, -8.0, -3.3, 4.3, -4.4]}, "relaxation_volume_Å3": {"HSE06": -12.1, "DD-r²SCAN": -12.4, "r²SCAN": -12.5}, "relaxation_volume_with_the_Fermi_level_at_the_conduction_band_Å3": {"HSE06": -15.0, "DD-r²SCAN": -15.1, "r²SCAN": -15.3}, "slopes_of_the_formation_energy": {"meV_per_%_of_biaxial_strain": {"(0 0 1)": {"HSE06": 83, "DD-r²SCAN": 93, "r²SCAN": 89}, "(0 1 0)": {"HSE06": 79, "DD-r²SCAN": 79, "r²SCAN": 85}, "(1 0 0)": {"HSE06": 118, "DD-r²SCAN": 118, "r²SCAN": 113}}, "meV_per_%_of_strain_under_uniaxial_stress": {"[1 1 0]": {"HSE06": 95, "DD-r²SCAN": 98, "r²SCAN": 89}, "[1 -1 0]": {"HSE06": -17, "DD-r²SCAN": -10, "r²SCAN": -5}, "[1 0 -1]": {"HSE06": 91, "DD-r²SCAN": 86, "r²SCAN": 86}, "[0 1 1]": {"HSE06": 93, "DD-r²SCAN": 91, "r²SCAN": 88}, "[1 0 1]": {"HSE06": -18, "DD-r²SCAN": -12, "r²SCAN": -6}, "[0 1 -1]": {"HSE06": 17, "DD-r²SCAN": 19, "r²SCAN": 18}}}}], "agreement_of_the_methods": "Each of the defect's volumes and slopes has 3 methods. Of the 11 that aren't close to zero, they agree on every sign, and their range is a median 8% of the largest size.", "series_in_HSE06": {"hydrostatic_pressure": {"volume_change_%": [-1.5, 0.0, 1.5], "pressure_GPa": [1.52, 0.0, -1.42], "band_gap_eV": [1.109, 1.136, 1.162], "charge_+1": {"change_in_formation_energy_meV": [-114, 0, 108], "the_same_at_the_conduction_band_meV": [-141, 0, 133], "mean_distance_from_Ni_to_its_1_nearest_N_Å": [1.909, 1.904, 1.899], "mean_distance_from_N_to_its_3_nearest_Si_Å": [1.897, 1.907, 1.917]}}, "biaxial_strain_on_(0 0 1)_unless_another_is_named": {"strain_%": [-2.0, -1.0, 0.0, 1.0, 2.0], "stress_GPa": [-3.92, -1.9, 0.0, 1.8, 3.49], "volume_change_per_unit_strain": 1.26, "band_gap_eV": [0.89, 1.015, 1.136, 0.965, 0.8], "rise_of_the_valence_top_beyond_its_mean_slope_meV": [97, 46, 0, 86, 169], "what_spin–orbit_coupling_would_add_to_that_rise_meV": [0, 0, 0, -14, -15], "charge_+1": {"plane": ["(1 0 0)", "(1 0 0)", null, "(0 1 0)", "(0 1 0)"], "change_in_formation_energy_meV": [-163, -78, 0, 150, 280], "the_same_at_the_conduction_band_meV": [-409, -199, 0, -21, -56], "mean_distance_from_Ni_to_its_1_nearest_N_Å": [1.904, 1.904, 1.904, 1.905, 1.9], "mean_distance_from_N_to_its_3_nearest_Si_Å": [1.887, 1.897, 1.907, 1.915, 1.924]}}, "uniaxial_stress_along_[1 1 0]_unless_another_is_named": {"strain_%": [-1.0, 0.0, 1.0], "stress_GPa": [-1.76, 0.0, 1.7], "volume_change_per_unit_strain": 0.59, "band_gap_eV": [1.027, 1.136, 1.048], "rise_of_the_valence_top_beyond_its_mean_slope_meV": [74, 0, 40], "what_spin–orbit_coupling_would_add_to_that_rise_meV": [-13, 0, -5], "charge_+1": {"direction": ["[1 1 0]", null, "[1 0 1]"], "change_in_formation_energy_meV": [-32, 0, 16], "the_same_at_the_conduction_band_meV": [-141, 0, -72], "mean_distance_from_Ni_to_its_1_nearest_N_Å": [1.916, 1.904, 1.903], "mean_distance_from_N_to_its_3_nearest_Si_Å": [1.903, 1.907, 1.909]}}}, "run_times": ["HSE06 relaxation and search for lower states of the perfect supercell, in the DFT code (256 atoms): 48 s on one H200.", "HSE06 relaxation and search for lower states, in the DFT code (257 atoms): 112 s on one H100.", "HSE06 relaxations and searches for lower states under strain of the perfect supercell, in the DFT code, 5 runs (256 atoms): 81 to 147 s each on one H200.", "HSE06 relaxations and searches for lower states under strain, in the DFT code (257 atoms): 769 s on one H100.", "DD-r²SCAN relaxation and search for lower states of the perfect supercell, in the DFT code (256 atoms): 62 s on one H200.", "DD-r²SCAN relaxation and search for lower states, in the DFT code (257 atoms): 95 s on one H100.", "r²SCAN relaxation and search for lower states of the perfect supercell, in the DFT code (256 atoms): 229 s on 16 vCPUs (AMD EPYC).", "r²SCAN relaxation and search for lower states, in the DFT code (257 atoms): 661 s on 16 vCPUs (Intel Xeon)."]}